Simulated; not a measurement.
{"material": "Pnma CaZrO₃(001) on R-3m Ba₃V₂O₈(01-12)", "family": "junctions of semiconductors and insulators", "design": {"substrate": "Ba3V2O8", "film": "CaZrO3", "fit": 1}, "method": "One abrupt interface between two stoichiometric slabs in vacuum, at 0 K, with the film strained to the substrate. Indices are on the axes of each space group's standard setting. Each crystal was relaxed beforehand in r²SCAN+rVV10 in VASP. The learned potential PET-MAD ranked its faces and endings, and with D3 chose the arrangement, and but for magnetic metals and some other magnets set the film's thinning and inner displacements and each slab's far face, which DFT holds as they are. r²SCAN+rVV10 in our DFT code (PAW, 480 eV, dipole correction) relaxed up to 6 Å on each side of the interface, and the same atoms of each slab alone, for up to three pairs of endings. The values are those of the pair with the highest work of separation less the cost of its two cuts, which is the potential's less what the bare slabs gain in DFT. Band edges are those of the unstrained bulk crystals in HSE06, plus any spin–orbit shift from r²SCAN in VASP, lined up by the atoms' potentials in each slab's middle, and followed to the interface along any field there.", "check_against_measurements": {"summary": "The valence offsets were compared with published measurements on 103 pairs, whatever face was measured, and the conduction offsets on 40, many of them derived from measured gaps. They were 0.91 and 0.93 eV off (root mean square). Half of the valence offsets were within 0.38 eV, but 19 missed by over 1 eV, and the worst by 3.9 eV. Sorted afterwards, those with a face that is said to be made neutral by a partly filled plane, or with a warning of a field, did no better than predicting no change, and those with a gap of over 6 eV were about 1.2 eV off. The work and the dipole are unchecked. About a fifth of the library was added after this comparison: most of its magnets, ordered alloys and semimetals, every crystal of over 24 atoms, and those with Pr, Nd or a noble gas.", "properties": {"valence offset": {"bar": "missed, with a mean error in a change of 0.92 eV, against a bar of 0.35 and 1.76 for predicting no change", "least_change_taken_as_resolved": "0.95 eV"}, "conduction offset": {"bar": "missed, with a mean error in a change of 0.70 eV, against a bar of 0.35 and 1.42 for predicting no change", "least_change_taken_as_resolved": "0.95 eV"}}}, "known_limit": "Our DFT code often warns that a k-mesh, which is shifted off Γ, lacks the crystal's symmetry. For 107 bulk crystals with that warning, the HSE06 gaps were within 0.1 eV of VASP's. Its effect on the slabs is untested.", "warnings": ["Nothing tests how far the two crystals would react in time, or whether this interface could be grown. Other faces, endings or oxygen contents can give very different values."], "substrate": {"formula": "Ba3V2O8", "space_group": "R-3m", "lattice_lengths_A": [5.751, 5.751, 21.286], "face": "(01-12)", "cells_in_the_ending": 1, "outer_planes_before_relaxing": "BaO, O at 0.5 Å, V at 1.2 Å, BaO₄ at 2.1 Å", "on_the_relaxed_bare_face": "each element's outermost atom lies at a depth of 0.0 Å for O, 0.5 Å for Ba and 1.3 Å for V", "hse06_gap_eV": 5.34, "r2scan_rvv10_gap_without_spin_orbit_coupling_eV": 4.16, "spin_orbit_coupling_included": true, "bare_ionisation_energy_eV": 6.83, "bare_electron_affinity_eV": 1.49}, "film": {"formula": "CaZrO3", "space_group": "Pnma", "lattice_lengths_A": [5.766, 7.999, 5.572], "face": "(001)", "cells_in_the_ending": 1, "outer_planes_before_relaxing": "O₂, O at 0.5 Å, Ca₂Zr₂ at 1.1 Å, O at 1.7 Å", "on_the_relaxed_bare_face": "each element's outermost atom lies at a depth of 0.0 Å for O, 0.5 Å for Ca and 0.8 Å for Zr", "note": "The lattice lengths are the unstrained crystal's, and the bare levels the strained film's.", "hse06_gap_eV": 5.63, "r2scan_rvv10_gap_without_spin_orbit_coupling_eV": 4.57, "spin_orbit_coupling_included": true, "bare_ionisation_energy_eV": 7.12, "bare_electron_affinity_eV": 1.48}, "fit": "1 cell of CaZrO₃(001) on 1 of Ba₃V₂O₈(01-12), with [100] along [2-1-10], in 45.0 Å² and 122 atoms; the film is strained by −0.3% and −2.1% in the plane and +0.8% along its normal", "values": {"valence_offset_eV": 0.57, "conduction_offset_eV": 0.86, "work_of_separation_J_per_m2": 1.16, "shortest_distance_across_A": 2.4, "interface_dipole_eV": 0.85, "alignment": "staggered (type II), with the lower conduction edge in Ba₃V₂O₈ and the higher valence edge in CaZrO₃"}, "standard_errors": {}, "definitions": {"valence_offset_eV": "The film's valence edge less the substrate's.", "conduction_offset_eV": "The film's conduction edge less the substrate's.", "work_of_separation_J_per_m2": "The energy to part the interface into two relaxed slabs, with the film still strained.", "shortest_distance_across_A": "The shortest distance between an atom of the substrate and one of the film.", "interface_dipole_eV": "How far joining raises the film's levels against the substrate's, from where a common vacuum level puts them."}, "search": ["the learned potential PET-MAD, with D3's dispersion, relaxed 32 placings, and has a work of separation of 1.25 J/m² for this one", "Ba₃V₂O₈ ends, before relaxing and in one cell of its face, in BaO, O at 0.5 Å, V at 1.2 Å, BaO₄ at 2.1 Å", "CaZrO₃ ends, before relaxing and in one cell of its face, in O₂, O at 0.5 Å, Ca₂Zr₂ at 1.1 Å, O at 1.7 Å"], "other_endings": [], "bonding": "shortest distance across 2.40 Å (Zr–O, the film's atom first); contacts within 1.17 times their covalent radii and 0.7 Å of both atoms' shortest: Zr–O 2.2 per nm² at 2.40 Å, Ca–O 4.4 per nm² at 2.42–2.52 Å, O–Ba 4.4 per nm² at 2.60–2.63 Å", "structure": {"cell_A": [[5.751, 0.0, 0.0], [0.0, 7.834, 0.0], [0.0, 0.0, 51.2]], "symbols": "O Ba O V O O Ba O O V O Ba O O Ba O V O O Ba O O V O Ba O O Ba O V O O Ba O O V O Ba O O Ba O V O O Ba O O V O Ba O O O O Ca Zr Zr Ca O O O O O O Ca Zr Zr Ca O O O O O O Ca Zr Zr Ca O O O O O O Ca Zr Zr Ca O O O O O O Ca Zr Zr Ca O O O O O O Ca Zr Zr Ca O O O O O O Ca Zr Zr Ca O O O", "substrate_atoms": 52, "positions_from_the_learned_potential_A": [[5.74, 6.18, 6.74], [2.87, 5.49, 7.3], [5.72, 1.03, 7.54], [5.74, 7.28, 8.03], [1.46, 3.85, 8.84], [4.29, 3.85, 8.84], [2.88, 1.53, 9.07], [4.3, 7.01, 9.0], [1.45, 7.02, 8.97], [0.0, 3.64, 9.71], [0.0, 2.11, 10.47], [2.88, 5.39, 10.82], [5.75, 4.82, 10.96], [2.87, 0.28, 11.39], [0.0, 7.56, 11.55], [2.88, 3.01, 11.89], [2.88, 1.48, 12.62], [4.27, 5.93, 13.31], [1.48, 5.93, 13.31], [0.0, 3.61, 13.45], [1.48, 1.3, 13.59], [4.27, 1.3, 13.59], [2.88, 5.74, 14.29], [2.88, 4.2, 15.01], [5.75, 7.49, 15.3], [2.88, 6.95, 15.5], [0.0, 2.38, 15.91], [2.88, 1.84, 16.11], [0.0, 5.14, 16.4], [0.0, 3.59, 17.13], [1.4, 0.2, 17.82], [4.35, 0.2, 17.82], [2.88, 5.72, 17.96], [4.35, 3.41, 18.1], [1.4, 3.41, 18.1], [0.0, 0.02, 18.8], [0.03, 6.31, 19.5], [2.87, 1.74, 19.85], [5.74, 1.21, 20.05], [2.85, 4.44, 20.4], [0.0, 3.94, 20.54], [3.04, 7.19, 20.84], [2.92, 5.67, 21.6], [4.28, 2.39, 22.61], [1.6, 1.96, 22.51], [5.64, 7.73, 22.4], [1.46, 5.55, 22.49], [4.35, 5.4, 22.48], [2.96, 1.84, 23.54], [3.38, 0.25, 23.95], [0.16, 3.93, 24.04], [2.51, 2.7, 25.02], [3.36, 5.96, 44.46], [3.36, 1.94, 44.46], [1.07, 3.95, 44.33], [4.45, 0.03, 43.74], [1.61, 2.06, 43.64], [1.61, 5.84, 43.64], [4.5, 3.95, 43.96], [1.05, 0.03, 43.72], [5.42, 5.55, 42.5], [5.42, 2.35, 42.5], [2.36, 5.55, 41.83], [2.36, 2.34, 41.83], [3.9, 0.03, 41.52], [1.01, 3.95, 40.88], [4.24, 1.99, 40.88], [4.24, 5.91, 40.88], [1.64, 0.03, 40.72], [4.44, 3.95, 40.23], [0.15, 6.39, 39.7], [0.15, 1.51, 39.7], [3.05, 6.36, 39.15], [3.05, 1.54, 39.15], [1.57, 3.95, 38.66], [4.5, 0.03, 38.11], [1.32, 1.99, 38.04], [1.32, 5.91, 38.04], [3.9, 3.95, 37.97], [1.07, 0.03, 37.41], [5.35, 5.46, 36.92], [5.35, 2.44, 36.92], [2.47, 5.46, 36.34], [2.47, 2.44, 36.34], [3.95, 0.03, 35.85], [1.03, 3.95, 35.3], [4.2, 1.99, 35.23], [4.2, 5.91, 35.23], [1.62, 0.03, 35.16], [4.45, 3.95, 34.6], [0.17, 6.36, 34.11], [0.17, 1.54, 34.11], [3.05, 6.36, 33.53], [3.05, 1.54, 33.53], [1.57, 3.95, 33.05], [4.5, 0.03, 32.49], [1.32, 1.99, 32.42], [1.32, 5.91, 32.42], [3.9, 3.95, 32.35], [1.07, 0.03, 31.79], [5.35, 5.46, 31.3], [5.35, 2.44, 31.3], [2.5, 5.43, 30.75], [2.5, 2.42, 30.73], [3.95, 0.04, 30.25], [1.04, 3.92, 29.66], [4.23, 1.98, 29.57], [4.15, 5.91, 29.59], [1.67, 0.13, 29.61], [4.48, 3.96, 28.98], [0.28, 6.36, 28.73], [0.33, 1.68, 28.63], [3.05, 6.29, 27.89], [3.1, 1.63, 27.88], [1.53, 4.01, 27.22], [3.91, 0.04, 26.26], [1.19, 1.94, 26.8], [1.06, 6.01, 26.99], [3.85, 3.86, 26.79], [1.48, 7.83, 26.2], [5.17, 5.67, 25.91], [5.23, 2.16, 25.86]], "relaxed_positions_A": [[5.74, 6.18, 6.74], [2.87, 5.49, 7.3], [5.72, 1.03, 7.54], [5.74, 7.28, 8.03], [1.46, 3.85, 8.84], [4.29, 3.85, 8.84], [2.88, 1.53, 9.07], [4.3, 7.01, 9.0], [1.45, 7.02, 8.97], [0.0, 3.64, 9.71], [0.0, 2.11, 10.47], [2.88, 5.39, 10.82], [5.75, 4.82, 10.96], [2.87, 0.28, 11.39], [0.0, 7.56, 11.55], [2.88, 3.01, 11.89], [2.88, 1.48, 12.62], [4.27, 5.93, 13.31], [1.48, 5.93, 13.31], [0.0, 3.61, 13.45], [1.48, 1.3, 13.59], [4.27, 1.3, 13.59], [2.88, 5.74, 14.29], [2.88, 4.2, 15.01], [5.75, 7.49, 15.3], [2.88, 6.95, 15.5], [0.0, 2.38, 15.91], [2.88, 1.84, 16.11], [0.0, 5.14, 16.4], [0.0, 3.59, 17.13], [1.4, 0.2, 17.82], [4.35, 0.2, 17.82], [2.88, 5.72, 17.96], [4.35, 3.41, 18.1], [1.4, 3.41, 18.1], [0.0, 0.02, 18.8], [0.03, 6.3, 19.48], [2.87, 1.75, 19.87], [5.74, 1.21, 20.05], [2.86, 4.44, 20.39], [0.01, 3.95, 20.56], [3.03, 7.18, 20.8], [2.92, 5.67, 21.59], [4.3, 2.41, 22.58], [1.61, 1.98, 22.47], [5.66, 7.75, 22.44], [1.47, 5.55, 22.48], [4.36, 5.42, 22.46], [2.97, 1.86, 23.52], [3.36, 0.27, 23.92], [0.16, 3.95, 24.07], [2.53, 2.74, 24.98], [3.35, 5.97, 44.47], [3.35, 1.94, 44.47], [1.06, 3.96, 44.33], [4.44, 0.04, 43.74], [1.6, 2.07, 43.64], [1.6, 5.84, 43.64], [4.49, 3.96, 43.96], [1.03, 0.04, 43.73], [5.41, 5.56, 42.5], [5.41, 2.35, 42.5], [2.35, 5.56, 41.83], [2.35, 2.35, 41.83], [3.88, 0.04, 41.52], [1.0, 3.96, 40.88], [4.23, 1.99, 40.88], [4.23, 5.92, 40.88], [1.63, 0.04, 40.73], [4.43, 3.96, 40.24], [0.13, 6.39, 39.7], [0.13, 1.52, 39.7], [3.04, 6.36, 39.15], [3.03, 1.55, 39.15], [1.56, 3.96, 38.67], [4.48, 0.04, 38.11], [1.31, 2.0, 38.04], [1.31, 5.91, 38.04], [3.89, 3.96, 37.97], [1.06, 0.04, 37.41], [5.34, 5.46, 36.92], [5.34, 2.45, 36.92], [2.46, 5.46, 36.34], [2.46, 2.45, 36.34], [3.94, 0.04, 35.86], [1.01, 3.96, 35.3], [4.19, 2.0, 35.23], [4.19, 5.91, 35.23], [1.61, 0.04, 35.16], [4.43, 3.96, 34.6], [0.16, 6.36, 34.12], [0.16, 1.55, 34.12], [3.04, 6.36, 33.54], [3.03, 1.55, 33.53], [1.56, 3.96, 33.05], [4.48, 0.04, 32.49], [1.31, 2.0, 32.42], [1.31, 5.91, 32.42], [3.89, 3.96, 32.35], [1.06, 0.04, 31.79], [5.34, 5.46, 31.31], [5.34, 2.45, 31.31], [2.48, 5.44, 30.74], [2.48, 2.43, 30.72], [3.94, 0.05, 30.24], [1.02, 3.94, 29.67], [4.21, 1.99, 29.58], [4.15, 5.92, 29.6], [1.66, 0.13, 29.62], [4.48, 3.97, 28.98], [0.27, 6.37, 28.72], [0.32, 1.68, 28.62], [3.05, 6.29, 27.88], [3.1, 1.65, 27.86], [1.51, 4.01, 27.18], [3.9, 0.04, 26.26], [1.19, 1.94, 26.81], [1.06, 6.02, 26.99], [3.84, 3.87, 26.8], [1.49, 7.84, 26.18], [5.17, 5.69, 25.89], [5.24, 2.16, 25.84]], "largest_force_eV_per_A": 0.036}, "run_times": ["structure search with the learned potential PET-MAD and D3 (122 atoms): 448 s on 16 vCPUs (AMD EPYC).", "r²SCAN+rVV10 potentials and edges of a bulk crystal in our DFT code, 2 runs (13 to 20 atoms): 6 s each on 16 vCPUs (AMD EPYC).", "HSE06 band edges of a bulk crystal in our DFT code (13 atoms): 21 s on 16 vCPUs (AMD EPYC).", "HSE06 band edges of a bulk crystal in our DFT code (20 atoms): 22 s on 60 vCPUs (AMD EPYC).", "r²SCAN+rVV10 relaxation of a slab in our DFT code, 3 runs (52 to 122 atoms): 85 to 246 s each on 16 vCPUs (AMD EPYC).", "r²SCAN+rVV10 single point of a slab in our DFT code, 3 runs (52 to 122 atoms): 26 to 128 s each on 16 vCPUs (AMD EPYC)."]}